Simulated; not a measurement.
{"series": "Grain boundaries in RhAl (CsCl type): the misorientation of the (111) twin, on other planes through [1-10]", "what_changes": "the plane's inclination to (111)", "about": "These values are gathered from the members' own records, and the series may have further members that aren't given here. A pair of members is compared in the methods that have both. The methods disagree on it if two put it in opposite orders, each by more than any stated margin, and it's otherwise too close to tell if one is within that margin. Signs are counted likewise. A percentage is null where the mean size is within the margin. Agreement between methods doesn't show that they're right.", "quantities": [{"quantity": "the boundary's energy, in J/m²", "methods_and_checks": [{"for": ["0°, Σ3 (111)[1-10] symmetric tilt boundary"], "about": "DFT at 0 K in the DFT code, on the lowest form that a search with potentials found, but for any that was set aside. r²SCAN relaxed it, and PBEsol and RPBE are single points, scaled to their own bulk volumes. The boundary has the crystal's own composition. The parted faces keep the boundary's repeat, or a small multiple of it, with no larger reconstruction, and may keep part of the boundary. A larger repeat or a further search may find a weaker cut. Our energies of conducting compounds' boundaries have no lab check, as we found no usable measurement."}, {"for": ["19.5°, Σ3 (552)/(112)[1-10] asymmetric tilt boundary", "25.2°, Σ3 (441)/(225)[1-10] asymmetric tilt boundary", "35.3°, Σ3 (110)/(114)[1-10] asymmetric tilt boundary", "43.3°, Σ3 (55-1)/(117)[1-10] asymmetric tilt boundary", "54.7°, Σ3 (22-1)/(001)[1-10] asymmetric tilt boundary", "70.5°, Σ3 (11-1)/(-1-15)[1-10] asymmetric tilt boundary", "76.7°, Σ3 (44-5)/(-2-27)[1-10] asymmetric tilt boundary", "90.0°, Σ3 (112)[1-10] symmetric tilt boundary"], "about": "DFT at 0 K in the DFT code, on the lowest form that a search with potentials found, but for any that was set aside. r²SCAN relaxed it, and PBEsol and RPBE are single points, scaled to their own bulk volumes. The boundary has the crystal's own composition. The parted faces keep the boundary's repeat, with no larger reconstruction, and may keep part of the boundary. A larger repeat or a further search may find a weaker cut. Our energies of conducting compounds' boundaries have no lab check, as we found no usable measurement."}], "members": [{"member": "0°, Σ3 (111)[1-10] symmetric tilt boundary", "r²SCAN": 1.666, "PBEsol": 1.71, "RPBE": 1.452}, {"member": "19.5°, Σ3 (552)/(112)[1-10] asymmetric tilt boundary", "r²SCAN": 1.597, "PBEsol": 1.602, "RPBE": 1.379}, {"member": "25.2°, Σ3 (441)/(225)[1-10] asymmetric tilt boundary", "r²SCAN": 1.552, "PBEsol": 1.545, "RPBE": 1.334}, {"member": "35.3°, Σ3 (110)/(114)[1-10] asymmetric tilt boundary", "r²SCAN": 1.448, "PBEsol": 1.425, "RPBE": 1.23}, {"member": "43.3°, Σ3 (55-1)/(117)[1-10] asymmetric tilt boundary", "r²SCAN": 1.411, "PBEsol": 1.381, "RPBE": 1.198}, {"member": "54.7°, Σ3 (22-1)/(001)[1-10] asymmetric tilt boundary", "r²SCAN": 1.268, "PBEsol": 1.232, "RPBE": 1.074}, {"member": "70.5°, Σ3 (11-1)/(-1-15)[1-10] asymmetric tilt boundary", "r²SCAN": 1.061, "PBEsol": 1.028, "RPBE": 0.899}, {"member": "76.7°, Σ3 (44-5)/(-2-27)[1-10] asymmetric tilt boundary", "r²SCAN": 1.049, "PBEsol": 1.026, "RPBE": 0.889}, {"member": "90.0°, Σ3 (112)[1-10] symmetric tilt boundary", "r²SCAN": 0.646, "PBEsol": 0.606, "RPBE": 0.536}], "agreement": {"margin": 0.02, "all methods": {"on_each_member's_sign": {"agree": 9, "disagree": 0}, "on_each_pair's_order": {"agree": 35, "disagree": 0, "too_close_to_tell": 1}}, "PBEsol against r²SCAN": {"on_each_member's_sign": {"agree": 9, "disagree": 0}, "on_each_pair's_order": {"agree": 35, "disagree": 0, "too_close_to_tell": 1}, "mean_difference": -0.0159, "mean_absolute_difference_as_percent_of_the_mean_size": 2.1, "mean_absolute_difference_in_changes_between_members_as_percent_of_their_mean_size": 7.5}, "RPBE against r²SCAN": {"on_each_member's_sign": {"agree": 9, "disagree": 0}, "on_each_pair's_order": {"agree": 35, "disagree": 0, "too_close_to_tell": 1}, "mean_difference": -0.19, "mean_absolute_difference_as_percent_of_the_mean_size": 14.6, "mean_absolute_difference_in_changes_between_members_as_percent_of_their_mean_size": 10.7}}}, {"quantity": "the work of separation, in J/m²", "methods_and_checks": [{"for": ["0°, Σ3 (111)[1-10] symmetric tilt boundary"], "about": "DFT at 0 K in the DFT code, on the lowest form that a search with potentials found, but for any that was set aside. r²SCAN relaxed it, and PBEsol and RPBE are single points, scaled to their own bulk volumes. The boundary has the crystal's own composition. The parted faces keep the boundary's repeat, or a small multiple of it, with no larger reconstruction, and may keep part of the boundary. A larger repeat or a further search may find a weaker cut. Our energies of conducting compounds' boundaries have no lab check, as we found no usable measurement."}, {"for": ["19.5°, Σ3 (552)/(112)[1-10] asymmetric tilt boundary", "25.2°, Σ3 (441)/(225)[1-10] asymmetric tilt boundary", "35.3°, Σ3 (110)/(114)[1-10] asymmetric tilt boundary", "43.3°, Σ3 (55-1)/(117)[1-10] asymmetric tilt boundary", "54.7°, Σ3 (22-1)/(001)[1-10] asymmetric tilt boundary", "70.5°, Σ3 (11-1)/(-1-15)[1-10] asymmetric tilt boundary", "76.7°, Σ3 (44-5)/(-2-27)[1-10] asymmetric tilt boundary", "90.0°, Σ3 (112)[1-10] symmetric tilt boundary"], "about": "DFT at 0 K in the DFT code, on the lowest form that a search with potentials found, but for any that was set aside. r²SCAN relaxed it, and PBEsol and RPBE are single points, scaled to their own bulk volumes. The boundary has the crystal's own composition. The parted faces keep the boundary's repeat, with no larger reconstruction, and may keep part of the boundary. A larger repeat or a further search may find a weaker cut. Our energies of conducting compounds' boundaries have no lab check, as we found no usable measurement."}], "members": [{"member": "0°, Σ3 (111)[1-10] symmetric tilt boundary", "r²SCAN": 3.17, "PBEsol": 3.27, "RPBE": 2.52}, {"member": "19.5°, Σ3 (552)/(112)[1-10] asymmetric tilt boundary", "r²SCAN": 3.16, "PBEsol": 3.32, "RPBE": 2.54}, {"member": "25.2°, Σ3 (441)/(225)[1-10] asymmetric tilt boundary", "r²SCAN": 3.06, "PBEsol": 3.23, "RPBE": 2.46}, {"member": "35.3°, Σ3 (110)/(114)[1-10] asymmetric tilt boundary", "r²SCAN": 3.05, "PBEsol": 3.24, "RPBE": 2.49}, {"member": "43.3°, Σ3 (55-1)/(117)[1-10] asymmetric tilt boundary", "r²SCAN": 3.31, "PBEsol": 3.51, "RPBE": 2.71}, {"member": "54.7°, Σ3 (22-1)/(001)[1-10] asymmetric tilt boundary", "r²SCAN": 3.57, "PBEsol": 3.77, "RPBE": 2.94}, {"member": "70.5°, Σ3 (11-1)/(-1-15)[1-10] asymmetric tilt boundary", "r²SCAN": 3.95, "PBEsol": 4.16, "RPBE": 3.24}, {"member": "76.7°, Σ3 (44-5)/(-2-27)[1-10] asymmetric tilt boundary", "r²SCAN": 3.84, "PBEsol": 4.05, "RPBE": 3.16}, {"member": "90.0°, Σ3 (112)[1-10] symmetric tilt boundary", "r²SCAN": 3.93, "PBEsol": 4.13, "RPBE": 3.22}], "agreement": {"margin": 0.04, "all methods": {"on_each_member's_sign": {"agree": 9, "disagree": 0}, "on_each_pair's_order": {"agree": 31, "disagree": 0, "too_close_to_tell": 5}}, "PBEsol against r²SCAN": {"on_each_member's_sign": {"agree": 9, "disagree": 0}, "on_each_pair's_order": {"agree": 31, "disagree": 0, "too_close_to_tell": 5}, "mean_difference": 0.182, "mean_absolute_difference_as_percent_of_the_mean_size": 5.3, "mean_absolute_difference_in_changes_between_members_as_percent_of_their_mean_size": 8.3}, "RPBE against r²SCAN": {"on_each_member's_sign": {"agree": 9, "disagree": 0}, "on_each_pair's_order": {"agree": 32, "disagree": 0, "too_close_to_tell": 4}, "mean_difference": -0.64, "mean_absolute_difference_as_percent_of_the_mean_size": 18.6, "mean_absolute_difference_in_changes_between_members_as_percent_of_their_mean_size": 14.1}}}, {"quantity": "the excess volume, in Å³/Å²", "methods_and_checks": [{"for": ["0°, Σ3 (111)[1-10] symmetric tilt boundary"], "about": "DFT at 0 K in the DFT code, on the lowest form that a search with potentials found, but for any that was set aside. r²SCAN relaxed it, and PBEsol and RPBE are single points, scaled to their own bulk volumes. The boundary has the crystal's own composition. The parted faces keep the boundary's repeat, or a small multiple of it, with no larger reconstruction, and may keep part of the boundary. A larger repeat or a further search may find a weaker cut. Our energies of conducting compounds' boundaries have no lab check, as we found no usable measurement."}, {"for": ["19.5°, Σ3 (552)/(112)[1-10] asymmetric tilt boundary", "25.2°, Σ3 (441)/(225)[1-10] asymmetric tilt boundary", "35.3°, Σ3 (110)/(114)[1-10] asymmetric tilt boundary", "43.3°, Σ3 (55-1)/(117)[1-10] asymmetric tilt boundary", "54.7°, Σ3 (22-1)/(001)[1-10] asymmetric tilt boundary", "70.5°, Σ3 (11-1)/(-1-15)[1-10] asymmetric tilt boundary", "76.7°, Σ3 (44-5)/(-2-27)[1-10] asymmetric tilt boundary", "90.0°, Σ3 (112)[1-10] symmetric tilt boundary"], "about": "DFT at 0 K in the DFT code, on the lowest form that a search with potentials found, but for any that was set aside. r²SCAN relaxed it, and PBEsol and RPBE are single points, scaled to their own bulk volumes. The boundary has the crystal's own composition. The parted faces keep the boundary's repeat, with no larger reconstruction, and may keep part of the boundary. A larger repeat or a further search may find a weaker cut. Our energies of conducting compounds' boundaries have no lab check, as we found no usable measurement."}], "members": [{"member": "0°, Σ3 (111)[1-10] symmetric tilt boundary", "r²SCAN": 0.4}, {"member": "19.5°, Σ3 (552)/(112)[1-10] asymmetric tilt boundary", "r²SCAN": 0.41}, {"member": "25.2°, Σ3 (441)/(225)[1-10] asymmetric tilt boundary", "r²SCAN": 0.42}, {"member": "35.3°, Σ3 (110)/(114)[1-10] asymmetric tilt boundary", "r²SCAN": 0.42}, {"member": "43.3°, Σ3 (55-1)/(117)[1-10] asymmetric tilt boundary", "r²SCAN": 0.4}, {"member": "54.7°, Σ3 (22-1)/(001)[1-10] asymmetric tilt boundary", "r²SCAN": 0.35}, {"member": "70.5°, Σ3 (11-1)/(-1-15)[1-10] asymmetric tilt boundary", "r²SCAN": 0.32}, {"member": "76.7°, Σ3 (44-5)/(-2-27)[1-10] asymmetric tilt boundary", "r²SCAN": 0.4}, {"member": "90.0°, Σ3 (112)[1-10] symmetric tilt boundary", "r²SCAN": 0.18}]}]}